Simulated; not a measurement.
{"series": "Selective deposition: HfCl₄ [hafnium tetrachloride] on a layer of BuNH₂ [butylamine] on each surface", "what_changes": "the surface", "about": "These values are gathered from the members' own records, and the series may have further members that aren't given here. A pair of members is compared in the methods that have both. The methods disagree on it if two put it in opposite orders, each by more than any stated margin, and it's otherwise too close to tell if one is within that margin. Signs are counted likewise. A percentage is null where the mean size is within the margin. Agreement between methods doesn't show that they're right.", "quantities": [{"quantity": "the whole precursor's adsorption energy on the full layer, in eV", "methods_and_checks": ["Plane-wave PAW DFT on slabs in the DFT code. Learned potentials proposed the structures, r²SCAN+rVV10 converged them, and any other method is a single point on those. Energies have no zero-point terms. Each member has the fastest of its searched reactions, by transition-state theory at 250 °C and 10 Pa, so the sort can change along the series. A product can fall back until its by-product leaves, or until a further step uses it up, which is assumed to take a second. An H atom that splits off an arriving molecule on a metal is assumed not to return. The layer is one packing in a small periodic cell, on an ideal slab, and a missing molecule repeats in every cell. A real layer has a range of gaps, and boundaries and dirt, and can spread aside to make room. A co-reactant can also change it, as by hydrolysing a silane's remaining ligands. So these numbers don't say whether a real film grows. No barrier in a layer has been checked against a measurement. Forty cases on layers were searched again, from another seed and with twice the effort. In r²SCAN+rVV10, 76 bound states moved by 0.06 eV on average (5% of the binding), and three were lower by 0.2 to 0.9 eV. 126 reactions' tops moved by 0.15 eV (13% of their mean distance from the gas's level): 12 were lower by 0.2 to 1.3 eV, and 14 higher by 0.2 to 1.0. So the fastest rate at 250 °C moved over a hundredfold on 17 of 75 faces. Both searches share their potentials and their rules for sites, and can miss the same path. These are calculated steps on ideal slabs, and no forecast of whether or where a film grows, even where the methods agree. A rule that we built on such steps called 22 of 50 published cases of selective deposition rightly (44%), where always saying “no selectivity” gets 25."], "members": [{"member": "amorphous HfO₂ with 6.7 OH per nm²", "note": "It binds more strongly beyond a barrier to its entry.", "r²SCAN+rVV10": -0.78, "rev-vdW-DF2": -0.48, "optB88-vdW": -0.75, "HSE06-D3(BJ)": -0.93, "ωB97M-V": -0.99}, {"member": "amorphous Si₃N₄ with 4.3 NH₂ and 4.3 NH per nm²", "r²SCAN+rVV10": -2.37, "rev-vdW-DF2": -2.09, "optB88-vdW": -2.36, "HSE06-D3(BJ)": -2.59, "ωB97M-V": -2.59}, {"member": "bare Ru(0001)", "r²SCAN+rVV10": -1.03, "rev-vdW-DF2": -0.81, "optB88-vdW": -1.04}, {"member": "bare W(110)", "r²SCAN+rVV10": -0.34, "rev-vdW-DF2": -0.3, "optB88-vdW": -0.46}]}, {"quantity": "the energy of the fastest reaction's top on the full layer, from the reactants, in eV"}, {"quantity": "the whole precursor's adsorption energy on the layer with one molecule missing, in eV", "methods_and_checks": ["Plane-wave PAW DFT on slabs in the DFT code. Learned potentials proposed the structures, r²SCAN+rVV10 converged them, and any other method is a single point on those. Energies have no zero-point terms. Each member has the fastest of its searched reactions, by transition-state theory at 250 °C and 10 Pa, so the sort can change along the series. A product can fall back until its by-product leaves, or until a further step uses it up, which is assumed to take a second. An H atom that splits off an arriving molecule on a metal is assumed not to return. The layer is one packing in a small periodic cell, on an ideal slab, and a missing molecule repeats in every cell. A real layer has a range of gaps, and boundaries and dirt, and can spread aside to make room. A co-reactant can also change it, as by hydrolysing a silane's remaining ligands. So these numbers don't say whether a real film grows. No barrier in a layer has been checked against a measurement. Forty cases on layers were searched again, from another seed and with twice the effort. In r²SCAN+rVV10, 76 bound states moved by 0.06 eV on average (5% of the binding), and three were lower by 0.2 to 0.9 eV. 126 reactions' tops moved by 0.15 eV (13% of their mean distance from the gas's level): 12 were lower by 0.2 to 1.3 eV, and 14 higher by 0.2 to 1.0. So the fastest rate at 250 °C moved over a hundredfold on 17 of 75 faces. Both searches share their potentials and their rules for sites, and can miss the same path. These are calculated steps on ideal slabs, and no forecast of whether or where a film grows, even where the methods agree. A rule that we built on such steps called 22 of 50 published cases of selective deposition rightly (44%), where always saying “no selectivity” gets 25."], "members": [{"member": "amorphous HfO₂ with 6.7 OH per nm²", "r²SCAN+rVV10": -2.02, "rev-vdW-DF2": -1.71, "optB88-vdW": -1.95, "HSE06-D3(BJ)": -2.23, "ωB97M-V": -2.25}, {"member": "amorphous Si₃N₄ with 4.3 NH₂ and 4.3 NH per nm²", "r²SCAN+rVV10": -2.71, "rev-vdW-DF2": -2.43, "optB88-vdW": -2.68, "HSE06-D3(BJ)": -2.94, "ωB97M-V": -2.92}, {"member": "bare Ru(0001)", "r²SCAN+rVV10": -3.04, "rev-vdW-DF2": -2.54, "optB88-vdW": -2.66}, {"member": "bare W(110)", "r²SCAN+rVV10": -0.43, "rev-vdW-DF2": -0.37, "optB88-vdW": -0.56}]}, {"quantity": "the energy of the fastest reaction's top on the layer with one molecule missing, from the reactants, in eV"}]}